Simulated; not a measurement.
{"formula": "Ag5AtF4", "space_group": "C2/m", "property": "Bader charges", "method": {"name": "r²SCAN, with Bader's analysis of the density", "program": "our DFT code", "known_error": "In our tests on over 100 crystals, our DFT code's and VASP's mean charges of an element differed by 0.01 e in the median, and by about 0.3 e at most, in perchlorates, where our DFT code's match a calculation with all the electrons."}, "notes": ["Sites are numbered by element in the order of the structure's list, and are given only where an element's atoms differ by 0.05 e or more.", "A Bader charge is not an oxidation state: in a salt it's usually smaller, and in an alloy it also counts how the atoms share the space.", "Our own script averages the atoms' charges, and gives any maximum of the density on a bond between two like atoms of a non-metal or metalloid to those atoms.", "Electrons between the atoms, as in an electride, count as an atom's unless the density has a maximum there.", "The values leave out spin–orbit coupling.", "The remaining notes are on the crystal's structure and ground state.", "Nearly all the compounds of At from which the hull is built are copies of like elements' compounds, so a missing competing phase is likelier than usual.", "Spin–orbit coupling, left out unless a result names it, is strong in At. In our r²SCAN tests it raised four astatides' formation energies by 0.2 eV per At atom, lowered KAtF₄'s by as much, and narrowed the astatides' gaps by up to 0.9 eV.", "r²SCAN puts Cu's and Ag's filled d levels too high, so such a compound's gap is typically 1 to 2 eV too narrow, and can close."], "structure": {"cell": {"a": 9.85, "b": 4.044, "c": 9.83, "beta": 119.7}, "sites": [["Ag", "2a", 0, 0, 0], ["Ag", "4i", 0.2132, 0, 0.8444], ["Ag", "4i", 0.3571, 0, 0.6305], ["At", "2c", 0, 0, 0.5], ["F", "4i", 0.1729, 0, 0.2498], ["F", "4i", 0.4011, 0, 0.1125]], "relaxed_in": "r²SCAN", "starting_structure": "a guess, made by putting other elements into another crystal's structure, with its cell estimated from like compounds, by learned potentials and a fit to DFT's volumes"}, "values": {"mean_charges_e": {"Ag": 0.62, "At": -0.1, "F": -0.75}, "charges_of_unlike_sites_e": {"Ag1": 0.71, "Ag2": 0.65, "Ag3": 0.54}, "mean_basin_volumes_Å3": {"Ag": 17.9, "At": 31.9, "F": 12.2}}, "ground_state": {"method": "r²SCAN", "program": "our DFT code", "energy_above_hull_meV_per_atom": 18, "magnetic_order": "none"}, "run_times": {"this_property": ["Our DFT code, r²SCAN single point with Bader charges (10 atoms, 540 k-points): 22 s on 16 vCPUs (Intel Xeon)."]}}